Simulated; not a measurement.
{"formula": "SrGdAl3O7", "space_group": "Cmm2", "property": "magnetic ground state among collinear orders", "method": {"name": "r²SCAN", "program": "dft", "known_error": "On compounds whose moments are Gd's in our tests, it told rightly whether a magnet has a net moment or is an antiferromagnet in 74 of 88, and gave a net moment to 14 of the 68 antiferromagnets. Its competing phases and elements may have used any of our builds. Put on one zero, their energies agreed within 0.13 meV per atom in nine of ten, but about one magnetic run in fifty ended in another state."}, "notes": ["The moments are spins alone, and a site's is that within a sphere whose radius is about 0.4 of its atom's shortest bond.", "The gap in r²SCAN is typically 20 to 30% too narrow, by our tests."], "caution": "Some of these results are doubtful; see the notes after them.", "structure": {"cell": {"a": 10.979, "b": 11.11, "c": 5.143}, "sites": [["Sr", "4e", 0, 0.1612, 0], ["Gd", "4d", 0.3395, 0, 0.0239], ["Al", "4c", 0.25, 0.25, 0.5025], ["Al", "4d", 0.1481, 0, 0.4699], ["Al", "4e", 0, 0.3594, 0.5489], ["O", "2a", 0, 0, 0.3545], ["O", "2b", 0, 0.5, 0.7067], ["O", "4d", 0.159, 0, 0.8043], ["O", "4e", 0, 0.3724, 0.2116], ["O", "8f", 0.1258, 0.2905, 0.6956], ["O", "8f", 0.2185, 0.1226, 0.307]], "relaxed_in": "r²SCAN", "starting_structure": "a guess, made by putting other elements into another crystal's structure, and relaxing or resizing it with learned potentials"}, "values": {"magnetic_order": "antiferromagnetic", "kind_of_order_is_decided_in_this_method": false, "net_moment_μB_per_formula_unit": 0.0, "site_moments_μB": {"Gd": [6.87, -6.87]}, "list_of_orders": [{"order": "spins opposed in all of the Gd–Gd pairs at 3.53 Å, all at 5.14 Å and all at 5.89 Å", "energy_meV_per_magnetic_atom": -0.5}, {"order": "spins opposed in all of the Gd–Gd pairs at 3.53 Å, all at 5.14 Å and half at 5.89 Å", "energy_meV_per_magnetic_atom": -0.5}, {"order": "spins opposed in all of the Gd–Gd pairs at 3.53 Å, all at 5.14 Å and none at 5.89 Å", "energy_meV_per_magnetic_atom": -0.5}, {"order": "the ground state's order (spins opposed in all of the Gd–Gd pairs at 3.53 Å, none at 5.14 Å and all at 5.89 Å)", "energy_meV_per_magnetic_atom": -0.5}, {"order": "parallel spins", "energy_meV_per_magnetic_atom": 0}]}, "ground_state": {"method": "r²SCAN", "program": "dft", "energy_above_hull_meV_per_atom": 11}, "notes_on_the_results": {"notes": ["By their coarse meshes of k-points, the list's energies can be several meV off.", "The lowest orders that were compared lie within 1 meV per magnetic atom of each other, so in this method the crystal would order only below about 10 K, if at all, unless other pairs of spins couple more strongly.", "The magnetic order is undecided, since the lowest states are too close to rank with confidence. One of them has a net moment of 7.0 μB per formula unit, and the values are for another. Spins are opposed in all of the Gd–Gd pairs at 3.53 Å. The spins form alternating (110) layers, 2.5 to 5.3 Å apart.", "This is the lowest state found from 12 collinear starts. The list's distances and energies, per Gd, are from rougher runs with fewer k-points, on the structure relaxed from parallel spins. With the full k-points, and relaxed only where that promised a gain, this state lies 0.5 meV per Gd below parallel spins. Relaxing this order promised next to no gain, so its structure is the one to which the parallel start relaxed. The list leaves out further states, from −0.5 up."]}}